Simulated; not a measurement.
{"formula": "Y2Ga2Te", "space_group": "R-3m", "property": "Bader charges", "method": {"name": "r²SCAN, with Bader's analysis of the density", "program": "our DFT code", "known_error": "In our tests on over 100 crystals, our DFT code's and VASP's mean charges of an element differed by 0.01 e in the median, and by about 0.3 e at most, in perchlorates, where our DFT code's match a calculation with all the electrons."}, "notes": ["A Bader charge is not an oxidation state: in a salt it's usually smaller, and in an alloy it also counts how the atoms share the space.", "Our own script averages the atoms' charges, and gives any maximum of the density on a bond between two like atoms of a non-metal or metalloid to those atoms.", "Electrons between the atoms, as in an electride, count as an atom's unless the density has a maximum there.", "The values leave out spin–orbit coupling."], "structure": {"cell": {"a": 4.189, "c": 24.037}, "sites": [["Y", "6c", 0, 0, 0.4158], ["Ga", "6c", 0, 0, 0.1798], ["Te", "3a", 0, 0, 0]], "relaxed_in": "r²SCAN", "starting_structure": "a guess, made by putting other elements into another crystal's structure, and relaxing or resizing it with learned potentials"}, "values": {"mean_charges_e": {"Y": 1.68, "Ga": -0.97, "Te": -1.42}, "mean_basin_volumes_Å3": {"Y": 16.9, "Ga": 24.1, "Te": 40.0}}, "ground_state": {"method": "r²SCAN", "program": "our DFT code", "energy_above_hull_meV_per_atom": 0, "magnetic_order": "none"}, "run_times": {"this_property": ["Our DFT code, r²SCAN single point with Bader charges (5 atoms, 722 k-points): 14 s on 4 vCPUs (AMD EPYC)."]}}